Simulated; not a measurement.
{"formula": "HfPt5Sb", "space_group": "P4/mmm", "property": "orbital make-up of the electronic states", "method": {"name": "r²SCAN, with Löwdin's projections of the states", "program": "our DFT code", "known_error": "In our tests on 61 crystals, our DFT code and VASP agreed within 0.05 eV on a centre and 1 point on a share nine times in ten, but another choice of orbitals often changes a share by 10 to 60% of itself, and typically moves a centre by 0.1 eV, or by 0.3 for an early metal's d and 0.7 for a metal's p."}, "notes": ["Our DFT code projects the states on free atoms' orbitals, made orthogonal by Löwdin's method, and our own script averages over energy, so counts and shares are approximate.", "A shell's centre is the mean energy of the middle 80% of its filled states, over all its element's atoms, and its marks are the means around their 10% and 90% points. Its count includes its share of the bonds, so a formally empty shell has one too.", "Energies are from the Fermi level, and states are counted down to −12 eV, or −17 for Hf 5d, Sb 5s and Sb 5p. A shell may have gaps between its marks, so its centre is a mean and needn't be a level. Weight in a distant band can pull a mark far out, and the centre too.", "Densities of states are of both spins, and are converged to about 5%, except beside narrow peaks and in dips. Those at the Fermi level are averaged over about 0.1 eV, so beside a steep edge they take in its tail.", "The rest of the states lies in shells that aren't named, such as most elements' outer s, or in no orbital, as between the atoms. Most metals' empty p shells aren't projected on, so their neighbours' counts and shares take in part of that weight.", "These states are calculated without spin–orbit coupling, which would split Hf 5d, Pt 5d and Sb 5p."], "structure": {"cell": {"a": 4.014, "c": 7.65}, "sites": [["Hf", "1a", 0, 0, 0], ["Pt", "1c", 0.5, 0.5, 0], ["Pt", "4i", 0, 0.5, 0.2591], ["Sb", "1d", 0.5, 0.5, 0.5]], "relaxed_in": "r²SCAN", "starting_structure": "a guess, made by putting other elements into another crystal's structure, and relaxing or resizing it with learned potentials"}, "values": {"filled_shells": {"Hf 5d": {"electrons_per_atom": 2.9, "centre_eV": -4.33, "lower_mark_eV": -6.7, "upper_mark_eV": -1.6}, "Pt 5d": {"electrons_per_atom": 9.0, "centre_eV": -3.95, "lower_mark_eV": -6.2, "upper_mark_eV": -1.8}, "Sb 5s": {"electrons_per_atom": 1.6, "centre_eV": -10.72, "lower_mark_eV": -12.2, "upper_mark_eV": -3.5}, "Sb 5p": {"electrons_per_atom": 3.3, "centre_eV": -5.01, "lower_mark_eV": -7.6, "upper_mark_eV": -1.7}}, "states_at_the_fermi_level_per_eV_per_atom": 0.43, "mean_states_per_eV_per_atom_in_ranges_from_the_fermi_level": {"−1.5 to 0 eV": 0.37, "−0.3 to 0 eV": 0.43, "0 to 0.3 eV": 0.45, "0 to 1.5 eV": 0.51}, "shares_at_the_fermi_level_percent": {"Pt 5d": 46, "Hf 5d": 11, "Sb 5p": 8, "Sb 5s": 4, "the rest": 30}, "states_at_the_fermi_level_per_eV_per_atom_of_its_element": {"Hf 5d": 0.34, "Pt 5d": 0.28, "Sb 5s": 0.12, "Sb 5p": 0.23}}, "ground_state": {"method": "r²SCAN", "program": "our DFT code", "energy_above_hull_meV_per_atom": 11, "magnetic_order": "none"}, "notes_on_the_results": {"notes": ["Within 1.5 eV of the Fermi level the density of states, per eV and atom and averaged over about 0.1 eV, is highest (0.65) at the lower end of that range. Within 1.5 eV of the Fermi level it is lowest (0.14) at −0.50 eV."]}, "run_times": {"this_property": ["Our DFT code, r²SCAN single point with density of states (7 atoms, 405 k-points, 2,304-point k-mesh for the density of states): 45 s on 4 vCPUs (AMD EPYC)."]}}